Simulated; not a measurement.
{"formula": "NaBa3US6", "space_group": "R-3c", "property": "orbital make-up of the electronic states", "method": {"name": "r²SCAN+rVV10, with Löwdin's projections of the states", "program": "our DFT code", "known_error": "In our tests on 61 crystals, our DFT code and VASP agreed within 0.05 eV on a centre and 1 point on a share nine times in ten, but another choice of orbitals often changes a share by 10 to 60% of itself, and typically moves a centre by 0.1 eV, or by 0.3 for an early metal's d and 0.7 for a metal's p."}, "notes": ["Our DFT code projects the states on free atoms' orbitals, made orthogonal by Löwdin's method, and our own script averages over energy, so counts and shares are approximate.", "A shell's centre is the mean energy of the middle 80% of its filled states, over all its element's atoms, and its marks are the means around their 10% and 90% points. Its count includes its share of the bonds, so a formally empty shell has one too.", "Energies are from the valence-band top, and states are counted down to −12 eV, or −17 for Ba 5p, U 6d and S 3p. A shell may have gaps between its marks, so its centre is a mean and needn't be a level. Weight in a distant band can pull a mark far out, and the centre too.", "In reality the 5f states of U are much changed by spin–orbit coupling and by correlation, which are left out, so their figures are only a rough guide.", "The shares of the highest filled and the lowest empty state are means over any states that are degenerate with them. Those within 0.3 eV can differ, since a flatter band nearby can outweigh that state.", "The rest of the states lies in shells that aren't named, such as most elements' outer s, or in no orbital, as between the atoms. Most metals' empty p shells aren't projected on, so their neighbours' counts and shares take in part of that weight.", "The empty d shell of Ba is projected on for the shares, and not for the counts.", "The d shells of Ba and U are wide enough to take in part of the neighbours' states, so their weight in the filled states can be too high.", "These states are calculated without spin–orbit coupling, which would split Ba 5p.", "The remaining notes are on the crystal's structure and ground state.", "A partly filled 5f shell has several states in r²SCAN, and a calculation can end in one that is up to 0.1 eV per atom above the lowest, with another gap and another ranking of the magnetic orders.", "The ground state's moments on uranium are the spins alone, without the orbital moments that spin–orbit coupling brings. The real moments on uranium, and their order, may be quite different, or they may vanish.", "r²SCAN puts the filled 5f levels of uranium too high and the empty ones too low, so the real gap may be much wider than r²SCAN's.", "With spin–orbit coupling a gap in r²SCAN+rVV10 is usually too narrow, so it needn't be nearer the real one than the gap without.", "r²SCAN+rVV10 can choose the wrong magnetic order, or give one to a crystal that really has none."], "values": {"filled_shells": {"Ba 5p": {"electrons_per_atom": 6.0, "centre_eV": -12.31, "lower_mark_eV": -12.9, "upper_mark_eV": -11.1}, "U 6d": {"electrons_per_atom": 2.8, "centre_eV": null, "lower_mark_eV": null, "upper_mark_eV": -2.2}, "U 5f": {"electrons_per_atom": 2.9, "centre_eV": -0.93, "lower_mark_eV": -2.0, "upper_mark_eV": 0.0}, "S 3p": {"electrons_per_atom": 5.0, "centre_eV": -1.87, "lower_mark_eV": -3.0, "upper_mark_eV": -0.9}}, "shares_within_0.3_eV_of_the_valence_band_top_percent": {"U 5f": 99}, "shares_within_0.3_eV_of_the_conduction_band_bottom_percent": {"U 5f": 68, "S 3p": 20, "Ba 5d": 7, "the rest": 5}, "shares_of_the_highest_filled_state_percent": {"U 5f": 99}, "shares_of_the_lowest_empty_state_percent": {"U 5f": 70, "S 3p": 15, "Ba 5d": 11, "the rest": 4}}, "structure": {"cell": {"a": 12.177, "c": 14.316}, "sites": [["Na", "6a", 0, 0, 0.25], ["Ba", "18e", 0.371, 0, 0.25], ["U", "6b", 0, 0, 0], ["S", "36f", 0.026, 0.186, 0.3932]], "relaxed_in": "r²SCAN+rVV10", "starting_structure": "a guess, made by putting other elements into another crystal's structure, and relaxing or resizing it with learned potentials"}, "ground_state": {"method": "r²SCAN+rVV10", "program": "our DFT code", "energy_above_hull_meV_per_atom": 0, "magnetic_order": "antiferromagnetic"}, "notes_on_the_results": {"notes": ["Part of U 6d lies far down, among the s bands, which pull its lower mark down to −12.0 eV, and can pull its centre too, which comes out at −4.60 eV, so neither is given as a value.", "The highest energy at which Ba 5p holds most of the states is −11.97 eV, with no empty range between that and the next filled states.", "The remaining notes are on the crystal's structure and ground state.", "The spins lie 7.2 Å or more apart and hardly couple, so they would be paramagnetic at all but the lowest temperatures."]}, "run_times": {"this_property": ["Our DFT code, r²SCAN+rVV10 single point with density of states, 2 runs (22 atoms, 3×3×3 k-mesh, 7×7×7 k-mesh for the density of states, spin-polarised): 2.3 to 2.9 min each on 16 vCPUs (Intel Xeon).", "Of these, the runs added for the analysis of the shells (methods run: r²SCAN+rVV10) used 46 vCPU-minutes.", "Of these, the runs added for the analysis of the band edges (methods run: r²SCAN+rVV10) used 36 vCPU-minutes.", "A calculation may also rest on runs that weren't added for it."]}}